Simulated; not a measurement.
{"material": "Pnnm CuSe₂(001) on P-3m1 CaZn₂P₂(10-11)", "family": "metals on semiconductors and insulators", "design": {"substrate": "CaZn2P2", "film": "CuSe2", "fit": 1}, "method": "One abrupt interface between two stoichiometric slabs in vacuum, at 0 K, with the film strained to the substrate. Indices are on the axes of each space group's standard setting. Each crystal was relaxed beforehand in r²SCAN+rVV10 in VASP. The learned potential PET-MAD ranked its faces and endings, and with D3 chose the arrangement, and but for magnetic metals and some other magnets set the film's thinning and inner displacements and each slab's far face, which DFT holds as they are. r²SCAN+rVV10 in our DFT code (PAW, 480 eV, dipole correction) relaxed up to 6 Å on each side of the interface, and the same atoms of each slab alone, for up to three pairs of endings. The values are those of the pair with the highest work of separation less the cost of its two cuts, which is the potential's less what the bare slabs gain in DFT. Band edges are those of the unstrained bulk crystals in HSE06, plus any spin–orbit shift from r²SCAN in VASP, lined up by the atoms' potentials in each slab's middle, and followed to the interface along any field there.", "check_against_measurements": {"summary": "The barriers were compared with published measurements on 249 pairs, whatever face was measured and with a pair's two barriers related by its measured gap, and were 0.45 eV off for electrons and 0.53 for holes (root mean square), with the largest misses on wide gaps. Their differences between two substrates under one metal beat predicting none, though for electrons only narrowly without the gaps of over 5 eV, but those between two metals on one substrate didn't: they were 0.44 eV off against 0.38, though 70% of those measured at 0.2 eV or more had the right sign. The works were compared with those of 62 pairs, mostly from liquid drops on ceramics or glass and then raised by 28% (the median by which the solid metals' calculated surface energies exceed their liquids' measured surface tensions), and were 0.76 J/m² too high on average, most of all on nitrides, SiC and diamond, and their differences were worse than predicting none (1.04 against 0.54 J/m²). The dipole is unchecked. Where two metals' barriers were calculated to differ by 0.65 eV or more, the measured difference was typically a third of that, so a ranking of metals is the calculation's, and may not hold in real contacts. The 25 electron barriers that were calculated at 0.6 eV or less, with 1.5 eV or more for holes, were 0.5 eV too low on average. About a fifth of the library was added after this comparison: most of its magnets, ordered alloys and semimetals, every crystal of over 24 atoms, and those with Pr, Nd or a noble gas. Eleven electron barriers with those metals, seven of them Cr's, were then 0.77 eV off, or 0.43 without Cr on BN, which was 2.2 eV too low. Three more were stopped unfinished.", "properties": {"electron barrier": {"bar": "missed, with an error in a change of substrate of 0.63 eV, against a bar of 0.40 and 1.31 for predicting no change", "least_change_taken_as_resolved": "0.65 eV"}, "hole barrier": {"bar": "missed, with an error in a change of substrate of 0.80 eV, against a bar of 0.40 and 1.71 for predicting no change", "least_change_taken_as_resolved": "0.8 eV"}}, "failed": {"a barrier's change between two metals on one substrate": "an error of 0.44 eV, against a bar of 0.40 and 0.38 for predicting no change", "work of separation": "an error in a change of 1.04 J/m², against a bar of 0.45 and 0.54 for predicting no change"}}, "known_limit": "Against measurements of liquid metals on crystals with a gap, this method's works of separation did worse than predicting no change. They are those of ideal, clean faces, and can be many times the measured ones, above all on diamond, SiC and nitrides.", "warnings": ["Nothing tests how far the two crystals would react in time, or whether this interface could be grown. Other faces, endings or oxygen contents can give very different values."], "caution": "Some of these results are doubtful; see the notes after them.", "substrate": {"formula": "CaZn2P2", "space_group": "P-3m1", "lattice_lengths_A": [4.004, 4.004, 6.79], "face": "(10-11)", "cells_in_the_ending": 1, "outer_planes_before_relaxing": "Zn, CaP at 0.8 Å, P at 1.1 Å, Zn at 1.9 Å", "on_the_relaxed_bare_face": "each element's outermost atom lies at a depth of 0.0 Å for Zn, 0.1 Å for P and 0.4 Å for Ca", "hse06_gap_eV": 1.5, "r2scan_rvv10_gap_without_spin_orbit_coupling_eV": 1.08, "spin_orbit_coupling_included": true, "bare_ionisation_energy_eV": 4.21, "bare_electron_affinity_eV": 2.72}, "film": {"formula": "CuSe2", "space_group": "Pnnm", "lattice_lengths_A": [5.006, 6.195, 3.737], "face": "(001)", "cells_in_the_ending": 1, "outer_planes_before_relaxing": "CuSe₂, CuSe₂ at 1.9 Å", "on_the_relaxed_bare_face": "each element's outermost atom lies at a depth of 0.0 Å for Se and 0.4 Å for Cu", "note": "The lattice lengths are the unstrained crystal's, and the bare levels the strained film's.", "bare_work_function_eV": 5.18}, "fit": "2 cells of CuSe₂(001) on 2 of CaZn₂P₂(10-11), with [1-10] along [2-1-1-3], in 61.1 Å² and 122 atoms; the film is strained by +1.7% and −3.2% in the plane and +0.8% along its normal", "values": {"electron_barrier_eV": 1.49, "hole_barrier_eV": 0.01, "work_of_separation_J_per_m2": 0.7, "shortest_distance_across_A": 2.55, "interface_dipole_eV": 0.97}, "standard_errors": {"electron_barrier_eV": 0.2, "hole_barrier_eV": 0.2, "interface_dipole_eV": 0.2}, "definitions": {"electron_barrier_eV": "The substrate's conduction edge less the Fermi level.", "hole_barrier_eV": "The Fermi level less the substrate's valence edge.", "work_of_separation_J_per_m2": "The energy to part the interface into two relaxed slabs, with the film still strained.", "shortest_distance_across_A": "The shortest distance between an atom of the substrate and one of the film.", "interface_dipole_eV": "How far joining raises the film's levels against the substrate's, from where a common vacuum level puts them.", "standard_errors": "Rough allowances for tied endings, a field in a slab, charge in r²SCAN's bands or a semimetal's gap on the k-mesh. They aren't statistical, and leave out the method's own error."}, "search": ["the learned potential PET-MAD, with D3's dispersion, relaxed 32 placings, and has a work of separation of 0.82 J/m² for this one", "CaZn₂P₂ ends, before relaxing and in one cell of its face, in Zn, CaP at 0.8 Å, P at 1.1 Å, Zn at 1.9 Å", "CuSe₂ ends, before relaxing and in one cell of its face, in CuSe₂, CuSe₂ at 1.9 Å"], "other_endings": [], "bonding": "shortest distance across 2.55 Å (Se–Zn, the film's atom first); contacts within 1.17 times their covalent radii and 0.7 Å of both atoms' shortest: Se–Zn 3.3 per nm² at 2.55–2.65 Å, Cu–Zn 1.6 per nm² at 2.95 Å, Se–Ca 3.3 per nm² at 3.02–3.12 Å, Cu–Ca 1.6 per nm² at 3.60 Å", "structure": {"cell_A": [[2.002, 7.624, 0.0], [-8.007, 0.0, 0.0], [0.0, 0.0, 50.4]], "symbols": "Zn P Ca P Zn Zn P Ca P Zn Zn P Ca P Zn Zn P Ca P Zn Zn P Ca P Zn Zn P Ca P Zn Zn P Ca P Zn Zn P Ca P Zn Zn P Ca P Zn Zn P Ca P Zn Zn P Ca P Zn Zn P Ca P Zn Zn P Ca P Zn Zn P Ca P Zn Zn P Ca P Zn Zn P Ca P Zn Cu Se Se Cu Se Se Cu Se Se Cu Se Se Cu Se Se Cu Se Se Cu Se Se Cu Se Se Cu Se Se Cu Se Se Cu Se Se Cu Se Se Cu Se Se Cu Se Se", "substrate_atoms": 80, "positions_from_the_learned_potential_A": [[-2.0, 0.92, 6.94], [-4.0, 2.11, 7.1], [-2.01, 4.2, 7.38], [-4.01, 6.28, 7.52], [-2.0, 7.33, 8.39], [-4.0, 2.48, 9.51], [-2.0, 3.66, 10.23], [-4.01, 5.78, 10.46], [-4.01, 0.27, 10.71], [-2.0, 1.43, 11.37], [-2.0, 4.09, 12.61], [-4.0, 5.25, 13.32], [-2.0, 7.36, 13.54], [-2.0, 1.86, 13.75], [-4.0, 3.01, 14.46], [-4.0, 5.67, 15.7], [-2.0, 6.82, 16.41], [-2.0, 1.32, 16.62], [-4.0, 3.43, 16.84], [-2.0, 4.59, 17.55], [-2.0, 7.25, 18.79], [-2.0, 0.78, 19.5], [-4.0, 2.89, 19.71], [-2.0, 5.01, 19.93], [-4.0, 6.16, 20.64], [-2.0, 1.2, 21.87], [-4.0, 2.35, 22.58], [-2.0, 4.47, 22.8], [-4.0, 6.59, 23.02], [-4.0, 0.12, 23.73], [-4.0, 2.77, 24.99], [-1.99, 3.95, 25.6], [-4.01, 6.04, 25.88], [-4.0, 0.53, 26.09], [-2.01, 1.7, 26.8], [-2.01, 4.4, 27.99], [-4.03, 5.55, 28.65], [-2.03, 7.58, 29.14], [-2.02, 2.11, 29.12], [-3.94, 3.39, 29.7], [-6.01, 0.92, 6.94], [-0.0, 2.11, 7.1], [-6.01, 4.2, 7.38], [-0.0, 6.28, 7.52], [-6.01, 7.33, 8.39], [0.0, 2.48, 9.51], [-6.01, 3.66, 10.23], [-0.0, 5.78, 10.46], [-0.0, 0.27, 10.71], [-6.01, 1.43, 11.37], [-6.01, 4.09, 12.61], [0.0, 5.25, 13.32], [-6.01, 7.36, 13.54], [-6.01, 1.86, 13.75], [0.0, 3.01, 14.46], [-0.0, 5.67, 15.7], [-6.01, 6.82, 16.41], [-6.01, 1.32, 16.62], [-0.0, 3.43, 16.84], [-6.01, 4.59, 17.55], [-6.01, 7.25, 18.79], [-6.01, 0.78, 19.5], [0.0, 2.89, 19.71], [-6.01, 5.01, 19.93], [0.0, 6.16, 20.64], [-6.01, 1.2, 21.87], [0.0, 2.35, 22.58], [-6.01, 4.47, 22.8], [-0.0, 6.59, 23.02], [0.0, 0.12, 23.73], [0.0, 2.76, 24.98], [-6.01, 3.93, 25.61], [0.01, 6.04, 25.95], [0.01, 0.55, 26.11], [-5.97, 1.72, 26.86], [-6.02, 4.4, 28.01], [-0.01, 5.51, 28.82], [-5.99, 7.61, 29.12], [-5.96, 2.17, 29.21], [-0.03, 3.29, 29.7], [-0.51, 7.34, 43.0], [-2.88, 6.59, 43.46], [-0.14, 0.46, 43.45], [-4.51, 7.34, 41.64], [-5.18, 1.82, 41.43], [-5.87, 5.23, 41.43], [-0.52, 7.34, 39.64], [-3.02, 6.59, 39.64], [-0.02, 0.46, 39.64], [-4.52, 7.34, 37.76], [-5.16, 1.92, 37.76], [-5.89, 5.14, 37.76], [-0.52, 7.34, 35.87], [-3.02, 6.6, 35.86], [-0.02, 0.45, 35.9], [-4.52, 7.34, 33.88], [-5.18, 1.83, 34.05], [-5.87, 5.22, 34.05], [-0.54, 7.32, 32.42], [-2.85, 6.66, 31.97], [-0.19, 0.42, 32.07], [-5.51, 3.53, 43.0], [0.12, 2.78, 43.46], [-3.14, 4.27, 43.45], [-1.51, 3.52, 41.64], [-0.18, 5.63, 41.43], [-2.86, 1.42, 41.43], [-5.52, 3.52, 39.64], [-0.02, 2.78, 39.64], [-3.02, 4.27, 39.64], [-1.52, 3.53, 37.76], [-0.15, 5.73, 37.76], [-2.89, 1.33, 37.76], [-5.52, 3.53, 35.87], [-0.0, 2.78, 35.92], [-3.02, 4.27, 35.87], [-1.53, 3.52, 33.94], [-0.18, 5.64, 34.07], [-2.87, 1.41, 34.05], [-5.49, 3.52, 32.4], [0.11, 2.81, 32.17], [-3.18, 4.26, 32.03]], "relaxed_positions_A": [[-2.0, 0.92, 6.94], [-4.0, 2.11, 7.1], [-2.01, 4.2, 7.38], [-4.01, 6.28, 7.52], [-2.0, 7.33, 8.39], [-4.0, 2.48, 9.51], [-2.0, 3.66, 10.23], [-4.01, 5.78, 10.46], [-4.01, 0.27, 10.71], [-2.0, 1.43, 11.37], [-2.0, 4.09, 12.61], [-4.0, 5.25, 13.32], [-2.0, 7.36, 13.54], [-2.0, 1.86, 13.75], [-4.0, 3.01, 14.46], [-4.0, 5.67, 15.7], [-2.0, 6.82, 16.41], [-2.0, 1.32, 16.62], [-4.0, 3.43, 16.84], [-2.0, 4.59, 17.55], [-2.0, 7.25, 18.79], [-2.0, 0.78, 19.5], [-4.0, 2.89, 19.71], [-2.0, 5.01, 19.93], [-4.0, 6.16, 20.64], [-2.0, 1.2, 21.87], [-4.0, 2.35, 22.58], [-2.0, 4.47, 22.8], [-4.0, 6.59, 23.02], [-4.0, 0.12, 23.73], [-4.0, 2.77, 24.98], [-2.0, 3.93, 25.63], [-4.01, 6.05, 25.88], [-4.01, 0.54, 26.11], [-2.02, 1.68, 26.82], [-2.01, 4.41, 28.0], [-4.04, 5.54, 28.67], [-2.05, 7.6, 29.12], [-2.04, 2.09, 29.15], [-3.96, 3.38, 29.69], [-6.01, 0.92, 6.94], [-0.0, 2.11, 7.1], [-6.01, 4.2, 7.38], [-0.0, 6.28, 7.52], [-6.01, 7.33, 8.39], [0.0, 2.48, 9.51], [-6.01, 3.66, 10.23], [-0.0, 5.78, 10.46], [-0.0, 0.27, 10.71], [-6.01, 1.43, 11.37], [-6.01, 4.09, 12.61], [0.0, 5.25, 13.32], [-6.01, 7.36, 13.54], [-6.01, 1.86, 13.75], [0.0, 3.01, 14.46], [0.0, 5.67, 15.7], [-6.01, 6.82, 16.41], [-6.01, 1.32, 16.62], [0.0, 3.43, 16.84], [-6.01, 4.59, 17.55], [-6.01, 7.25, 18.79], [-6.01, 0.78, 19.5], [0.0, 2.89, 19.71], [-6.01, 5.01, 19.93], [0.0, 6.16, 20.64], [-6.01, 1.2, 21.87], [0.0, 2.35, 22.58], [-6.01, 4.47, 22.8], [0.0, 6.59, 23.02], [0.0, 0.12, 23.73], [-0.0, 2.76, 24.97], [-6.02, 3.92, 25.63], [-0.0, 6.04, 25.94], [0.01, 0.55, 26.12], [-5.99, 1.71, 26.86], [-6.03, 4.4, 28.01], [-0.02, 5.51, 28.85], [-6.0, 7.62, 29.11], [-5.98, 2.17, 29.25], [-0.06, 3.29, 29.7], [-0.48, 7.33, 42.94], [-2.85, 6.58, 43.41], [-0.11, 0.44, 43.4], [-4.49, 7.32, 41.58], [-5.15, 1.81, 41.38], [-5.84, 5.22, 41.37], [-0.49, 7.32, 39.58], [-2.99, 6.58, 39.59], [0.01, 0.45, 39.59], [-4.49, 7.33, 37.7], [-5.13, 1.9, 37.7], [-5.86, 5.13, 37.7], [-0.5, 7.34, 35.82], [-3.01, 6.59, 35.82], [0.03, 0.44, 35.86], [-4.48, 7.33, 33.84], [-5.13, 1.85, 34.01], [-5.84, 5.17, 33.98], [-0.5, 7.29, 32.35], [-2.83, 6.65, 31.99], [-0.14, 0.42, 32.1], [-5.49, 3.52, 42.94], [0.15, 2.77, 43.41], [-3.11, 4.26, 43.4], [-1.48, 3.51, 41.58], [-0.15, 5.62, 41.38], [-2.83, 1.41, 41.37], [-5.49, 3.51, 39.58], [0.01, 2.77, 39.59], [-2.99, 4.26, 39.59], [-1.49, 3.51, 37.7], [-0.12, 5.72, 37.7], [-2.86, 1.32, 37.7], [-5.5, 3.52, 35.81], [-0.0, 2.76, 35.87], [-2.97, 4.27, 35.84], [-1.53, 3.53, 33.9], [-0.11, 5.64, 34.05], [-2.85, 1.38, 34.02], [-5.44, 3.49, 32.24], [0.13, 2.8, 32.2], [-3.1, 4.27, 32.03]], "largest_force_eV_per_A": 0.023}, "notes_on_the_results": {"warnings": ["The Fermi level has reached r²SCAN's own valence band, whose carriers hold it back, so the barriers are less sure. The edges are read just behind the relaxed atoms."]}, "run_times": ["structure search with the learned potential PET-MAD and D3 (122 atoms): 168 s on 16 vCPUs (AMD EPYC).", "r²SCAN+rVV10 potentials and edges of a bulk crystal in our DFT code (5 atoms): 6 s on 16 vCPUs (AMD EPYC).", "HSE06 band edges of a bulk crystal in our DFT code (5 atoms): 8 s on 16 vCPUs (AMD EPYC).", "r²SCAN+rVV10 relaxation of a slab in our DFT code, 3 runs (42 to 122 atoms): 44 to 273 s each on 16 vCPUs (AMD EPYC).", "r²SCAN+rVV10 single point of a slab in our DFT code, 3 runs (42 to 122 atoms): 56 to 410 s each on 16 vCPUs (AMD EPYC, Intel Xeon)."]}